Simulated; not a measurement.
{"material": "P-3m1 HfTe₂(0001) on C2/m Al₂O₃(100)", "family": "metals on semiconductors and insulators", "design": {"substrate": "Al2O3 C2/m", "film": "HfTe2", "fit": 1}, "method": "One abrupt interface between two stoichiometric slabs in vacuum, at 0 K, with the film strained to the substrate. Indices are on the axes of each space group's standard setting. Each crystal was relaxed beforehand in r²SCAN+rVV10 in VASP. The learned potential PET-MAD ranked its faces and endings, and with D3 chose the arrangement, and but for magnetic metals and some other magnets set the film's thinning and inner displacements and each slab's far face, which DFT holds as they are. r²SCAN+rVV10 in our DFT code (PAW, 480 eV, dipole correction) relaxed up to 6 Å on each side of the interface, and the same atoms of each slab alone, for up to three pairs of endings. The values are those of the pair with the highest work of separation less the cost of its two cuts, which is the potential's less what the bare slabs gain in DFT. Band edges are those of the unstrained bulk crystals in HSE06, plus any spin–orbit shift from r²SCAN in VASP, lined up by the atoms' potentials in each slab's middle, and followed to the interface along any field there.", "check_against_measurements": {"summary": "The barriers were compared with published measurements on 249 pairs, whatever face was measured and with a pair's two barriers related by its measured gap, and were 0.45 eV off for electrons and 0.53 for holes (root mean square), with the largest misses on wide gaps. Their differences between two substrates under one metal beat predicting none, though for electrons only narrowly without the gaps of over 5 eV, but those between two metals on one substrate didn't: they were 0.44 eV off against 0.38, though 70% of those measured at 0.2 eV or more had the right sign. The works were compared with those of 62 pairs, mostly from liquid drops on ceramics or glass and then raised by 28% (the median by which the solid metals' calculated surface energies exceed their liquids' measured surface tensions), and were 0.76 J/m² too high on average, most of all on nitrides, SiC and diamond, and their differences were worse than predicting none (1.04 against 0.54 J/m²). The dipole is unchecked. Where two metals' barriers were calculated to differ by 0.65 eV or more, the measured difference was typically a third of that, so a ranking of metals is the calculation's, and may not hold in real contacts. The 25 electron barriers that were calculated at 0.6 eV or less, with 1.5 eV or more for holes, were 0.5 eV too low on average. About a fifth of the library was added after this comparison: most of its magnets, ordered alloys and semimetals, every crystal of over 24 atoms, and those with Pr, Nd or a noble gas. Eleven electron barriers with those metals, seven of them Cr's, were then 0.77 eV off, or 0.43 without Cr on BN, which was 2.2 eV too low. Three more were stopped unfinished.", "properties": {"electron barrier": {"bar": "missed, with an error in a change of substrate of 0.63 eV, against a bar of 0.40 and 1.31 for predicting no change", "least_change_taken_as_resolved": "0.65 eV"}, "hole barrier": {"bar": "missed, with an error in a change of substrate of 0.80 eV, against a bar of 0.40 and 1.71 for predicting no change", "least_change_taken_as_resolved": "0.8 eV"}}, "failed": {"a barrier's change between two metals on one substrate": "an error of 0.44 eV, against a bar of 0.40 and 0.38 for predicting no change", "work of separation": "an error in a change of 1.04 J/m², against a bar of 0.45 and 0.54 for predicting no change"}}, "known_limit": "Against measurements of liquid metals on crystals with a gap, this method's works of separation did worse than predicting no change. They are those of ideal, clean faces, and can be many times the measured ones, above all on diamond, SiC and nitrides. Our DFT code often warns that a k-mesh, which is shifted off Γ, lacks the crystal's symmetry. For 107 bulk crystals with that warning, the HSE06 gaps were within 0.1 eV of VASP's. Its effect on the slabs is untested.", "warnings": ["Nothing tests how far the two crystals would react in time, or whether this interface could be grown. Other faces, endings or oxygen contents can give very different values."], "caution": "Some of these results are doubtful; see the notes after them.", "substrate": {"formula": "Al2O3", "space_group": "C2/m", "lattice_lengths_A": [11.754, 2.903, 5.61], "face": "(100)", "cells_in_the_ending": 1, "outer_planes_before_relaxing": "AlO₂, Al at 0.9 Å, O₂ at 2.0 Å", "on_the_relaxed_bare_face": "each element's outermost atom lies at a depth of 0.0 Å for O and 0.3 Å for Al", "hse06_gap_eV": 6.64, "r2scan_rvv10_gap_without_spin_orbit_coupling_eV": 5.57, "spin_orbit_coupling_included": false, "bare_ionisation_energy_eV": 7.94, "bare_electron_affinity_eV": 1.3}, "film": {"formula": "HfTe2", "space_group": "P-3m1", "lattice_lengths_A": [3.964, 3.964, 6.768], "face": "(0001)", "cells_in_the_ending": 1, "outer_planes_before_relaxing": "Te, Hf at 1.7 Å", "on_the_relaxed_bare_face": "each element's outermost atom lies at a depth of 0.0 Å for Te and 1.8 Å for Hf", "note": "The lattice lengths are the unstrained crystal's, and the bare levels the strained film's.", "bare_work_function_eV": 4.84}, "fit": "6 cells of HfTe₂(0001) on 5 of Al₂O₃(100), with [11-20] along [02-1], in 81.4 Å² and 236 atoms; the film is strained by +2.5% and −2.7% in the plane and +0.3% along its normal", "values": {"electron_barrier_eV": 3.6, "hole_barrier_eV": 3.03, "work_of_separation_J_per_m2": 0.29, "shortest_distance_across_A": 3.31, "interface_dipole_eV": -0.06}, "standard_errors": {}, "definitions": {"electron_barrier_eV": "The substrate's conduction edge less the Fermi level.", "hole_barrier_eV": "The Fermi level less the substrate's valence edge.", "work_of_separation_J_per_m2": "The energy to part the interface into two relaxed slabs, with the film still strained.", "shortest_distance_across_A": "The shortest distance between an atom of the substrate and one of the film.", "interface_dipole_eV": "How far joining raises the film's levels against the substrate's, from where a common vacuum level puts them."}, "search": ["the learned potential PET-MAD, with D3's dispersion, relaxed 32 placings, and has a work of separation of 0.31 J/m² for this one", "Al₂O₃ ends, before relaxing and in one cell of its face, in AlO₂, Al at 0.9 Å, O₂ at 2.0 Å", "HfTe₂ ends, before relaxing and in one cell of its face, in Te, Hf at 1.7 Å"], "other_endings": [], "bonding": "shortest distance across 3.31 Å (Te–O, the film's atom first); contacts within 1.17 times their covalent radii and 0.7 Å of both atoms' shortest: none", "structure": {"cell_A": [[-5.806, 5.61, 0.0], [-8.709, -5.61, 0.0], [0.0, 0.0, 48.0]], "symbols": "O O Al Al O O Al Al O O O O Al Al O O Al Al O O O O Al Al O O Al Al O O O O Al Al O O Al Al O O O O Al Al O O Al Al O O O O Al Al O O Al Al O O O O Al Al O O Al Al O O O O Al Al O O Al Al O O O O Al Al O O Al Al O O O O Al Al O O Al Al O O O O Al Al O O Al Al O O O O Al Al O O Al Al O O O O Al Al O O Al Al O O O O Al Al O O Al Al O O O O Al Al O O Al Al O O O O Al Al O O Al Al O O O O Al Al O O Al Al O O O O Al Al O O Al Al O O O O Al Al O O Al Al O O O O Al Al O O Al Al O O Te Hf Te Te Hf Te Te Hf Te Te Hf Te Te Hf Te Te Hf Te Te Hf Te Te Hf Te Te Hf Te Te Hf Te Te Hf Te Te Hf Te", "substrate_atoms": 200, "positions_from_the_learned_potential_A": [[-10.16, 1.14, 6.74], [-4.35, -1.3, 6.76], [-5.81, -0.08, 6.99], [-10.16, 2.72, 7.57], [-5.81, -2.91, 8.59], [-5.8, -0.05, 8.81], [-4.35, -0.09, 9.78], [-5.8, -2.81, 10.47], [-4.35, -1.64, 10.56], [-10.16, 1.45, 10.67], [-5.81, -2.97, 12.42], [-8.71, 0.11, 12.55], [-10.16, 1.28, 12.59], [-5.81, -1.45, 13.36], [-4.35, -1.5, 14.34], [-10.16, 1.41, 14.45], [-11.61, 1.36, 15.43], [-4.35, -1.37, 16.2], [-5.81, -0.2, 16.24], [-8.71, 2.88, 16.37], [-4.35, -1.55, 18.12], [-10.16, 1.53, 18.25], [-5.81, -2.9, 18.29], [-4.35, -0.02, 19.06], [-5.81, -0.07, 20.04], [-5.81, -2.78, 20.15], [-10.16, 2.78, 21.13], [-11.61, 0.05, 21.9], [-10.16, 1.23, 21.94], [-4.35, -1.3, 22.07], [-5.8, -0.12, 23.82], [-8.7, 2.98, 23.93], [-4.35, -1.46, 24.01], [-11.61, 1.42, 24.69], [-10.16, 1.39, 25.66], [-4.35, -1.37, 25.9], [-2.9, -1.39, 26.91], [-10.16, 1.41, 27.47], [-8.71, 2.63, 27.74], [-8.72, 0.18, 27.71], [-7.26, 1.14, 6.74], [-7.26, 4.31, 6.76], [-2.9, -0.08, 6.99], [-7.26, 2.72, 7.57], [-8.71, 2.7, 8.59], [-2.9, -0.05, 8.81], [-1.45, -0.09, 9.78], [-8.71, 2.8, 10.47], [-7.26, 3.97, 10.56], [-7.26, 1.45, 10.67], [-8.71, 2.64, 12.42], [-5.81, 0.11, 12.55], [-7.26, 1.28, 12.59], [-2.9, -1.45, 13.36], [-7.26, 4.11, 14.34], [-7.26, 1.41, 14.45], [-8.71, 1.36, 15.43], [-7.26, 4.23, 16.2], [-2.9, -0.2, 16.24], [-5.81, 2.88, 16.37], [-7.26, 4.06, 18.12], [-7.26, 1.53, 18.25], [-8.71, 2.71, 18.29], [-1.45, -0.02, 19.06], [-2.9, -0.07, 20.04], [-8.71, 2.83, 20.15], [-7.26, 2.78, 21.13], [-8.71, 0.05, 21.9], [-7.26, 1.23, 21.94], [-7.26, 4.31, 22.07], [-2.9, -0.12, 23.82], [-5.8, 2.97, 23.93], [-7.25, 4.14, 24.01], [-8.7, 1.42, 24.7], [-7.25, 1.39, 25.68], [-7.25, 4.24, 25.91], [-5.8, 4.22, 26.92], [-7.26, 1.4, 27.5], [-5.81, 2.63, 27.75], [-5.81, 0.18, 27.76], [-4.35, 1.14, 6.74], [-13.06, -1.3, 6.76], [-5.81, 5.53, 6.99], [-4.35, 2.72, 7.57], [-5.81, 2.7, 8.59], [-5.8, 5.56, 8.81], [-13.06, -0.09, 9.78], [-5.8, 2.8, 10.47], [-4.35, 3.97, 10.56], [-4.35, 1.45, 10.67], [-5.81, 2.64, 12.42], [-2.9, 0.11, 12.55], [-4.35, 1.28, 12.59], [-5.81, 4.16, 13.36], [-4.35, 4.11, 14.34], [-4.35, 1.41, 14.45], [-5.81, 1.36, 15.43], [-13.06, -1.37, 16.2], [-5.81, 5.41, 16.24], [-11.61, -2.73, 16.37], [-4.35, 4.06, 18.12], [-4.35, 1.53, 18.25], [-5.81, 2.71, 18.29], [-13.06, -0.02, 19.06], [-5.81, 5.54, 20.04], [-5.81, 2.83, 20.15], [-4.35, 2.78, 21.13], [-5.81, 0.05, 21.9], [-4.35, 1.23, 21.94], [-13.06, -1.3, 22.07], [-5.81, 5.48, 23.82], [-11.62, -2.64, 23.93], [-4.35, 4.14, 24.01], [-5.8, 1.42, 24.72], [-4.35, 1.38, 25.7], [-13.07, -1.38, 25.9], [-11.61, -1.39, 26.9], [-4.35, 1.4, 27.53], [-2.89, 2.64, 27.74], [-2.89, 0.18, 27.77], [-1.45, 1.14, 6.74], [-10.16, -1.3, 6.76], [-11.61, -0.08, 6.99], [-10.16, -2.89, 7.57], [-2.9, 2.7, 8.59], [-11.61, -0.05, 8.81], [-10.16, -0.09, 9.78], [-2.9, 2.8, 10.47], [-10.16, -1.64, 10.56], [-10.16, -4.16, 10.67], [-2.9, 2.64, 12.42], [-8.71, -5.5, 12.55], [-1.45, 1.28, 12.59], [-11.61, -1.45, 13.36], [-10.16, -1.5, 14.34], [-10.16, -4.2, 14.45], [-2.9, 1.36, 15.43], [-10.16, -1.37, 16.2], [-11.61, -0.2, 16.24], [-8.71, -2.73, 16.37], [-10.16, -1.55, 18.12], [-10.16, -4.08, 18.25], [-2.9, 2.71, 18.29], [-10.16, -0.02, 19.06], [-11.61, -0.07, 20.04], [-11.61, -2.78, 20.15], [-10.16, -2.83, 21.13], [-2.9, 0.05, 21.9], [-1.45, 1.23, 21.94], [-10.16, -1.3, 22.07], [-11.61, -0.13, 23.81], [-8.71, -2.63, 23.92], [-10.16, -1.47, 24.0], [-2.91, 1.42, 24.72], [-1.45, 1.38, 25.68], [-10.17, -1.38, 25.88], [-8.71, -1.39, 26.87], [-10.15, -4.2, 27.5], [-8.7, -2.97, 27.69], [-8.7, -5.42, 27.76], [-7.26, -4.47, 6.74], [-7.26, -1.3, 6.76], [-8.71, -0.08, 6.99], [-7.26, -2.89, 7.57], [-8.71, -2.91, 8.59], [-8.71, -0.05, 8.81], [-7.26, -0.09, 9.78], [-8.71, -2.81, 10.47], [-7.26, -1.64, 10.56], [-7.26, -4.16, 10.67], [-8.71, -2.97, 12.42], [-11.61, 0.11, 12.55], [-7.26, -4.33, 12.59], [-8.71, -1.45, 13.36], [-7.26, -1.5, 14.34], [-7.26, -4.2, 14.45], [-8.71, -4.25, 15.43], [-7.26, -1.37, 16.2], [-8.71, -0.2, 16.24], [-5.81, -2.73, 16.37], [-7.26, -1.55, 18.12], [-7.26, -4.08, 18.25], [-8.71, -2.9, 18.29], [-7.26, -0.02, 19.06], [-8.71, -0.07, 20.04], [-8.71, -2.78, 20.15], [-7.26, -2.83, 21.13], [-8.71, -5.56, 21.9], [-7.26, -4.38, 21.94], [-7.26, -1.3, 22.07], [-8.71, -0.12, 23.82], [-5.8, -2.63, 23.92], [-7.25, -1.46, 24.0], [-8.71, -4.19, 24.7], [-7.25, -4.23, 25.66], [-7.25, -1.37, 25.88], [-5.81, -1.39, 26.9], [-7.25, -4.21, 27.47], [-5.81, -2.98, 27.7], [-11.6, 0.19, 27.73], [-1.95, 0.68, 41.26], [-11.33, -2.76, 39.51], [-4.26, 1.3, 37.76], [-2.06, 0.66, 34.45], [-11.44, -2.77, 32.71], [-4.37, 1.29, 30.94], [-5.82, -0.25, 41.26], [-6.49, 1.92, 39.51], [-8.14, 0.36, 37.76], [-5.91, -0.26, 34.43], [-6.61, 1.92, 32.69], [-8.24, 0.34, 30.96], [-9.69, -1.19, 41.26], [-10.36, 0.98, 39.51], [-12.01, -0.57, 37.76], [-9.79, -1.2, 34.45], [-10.48, 0.97, 32.69], [-12.12, -0.6, 30.96], [-4.85, 3.49, 41.26], [-14.23, 0.05, 39.51], [-7.17, 4.1, 37.76], [-4.96, 3.46, 34.46], [-14.35, 0.02, 32.69], [-7.27, 4.09, 30.92], [-8.72, 2.55, 41.26], [-3.59, -0.89, 39.51], [-5.23, -2.44, 37.76], [-8.83, 2.53, 34.45], [-3.68, -0.91, 32.69], [-5.33, -2.45, 30.95], [-6.78, -3.99, 41.26], [-7.46, -1.82, 39.51], [-9.1, -3.38, 37.76], [-6.9, -4.01, 34.45], [-7.55, -1.84, 32.69], [-9.22, -3.4, 30.97]], "relaxed_positions_A": [[-10.16, 1.14, 6.74], [-4.35, -1.3, 6.76], [-5.81, -0.08, 6.99], [-10.16, 2.72, 7.57], [-5.81, -2.91, 8.59], [-5.8, -0.05, 8.81], [-4.35, -0.09, 9.78], [-5.8, -2.81, 10.47], [-4.35, -1.64, 10.56], [-10.16, 1.45, 10.67], [-5.81, -2.97, 12.42], [-8.71, 0.11, 12.55], [-10.16, 1.28, 12.59], [-5.81, -1.45, 13.36], [-4.35, -1.5, 14.34], [-10.16, 1.41, 14.45], [-11.61, 1.36, 15.43], [-4.35, -1.37, 16.2], [-5.81, -0.2, 16.24], [-8.71, 2.88, 16.37], [-4.35, -1.55, 18.12], [-10.16, 1.53, 18.25], [-5.81, -2.9, 18.29], [-4.35, -0.02, 19.06], [-5.81, -0.07, 20.04], [-5.81, -2.78, 20.15], [-10.16, 2.78, 21.13], [-11.61, 0.05, 21.9], [-10.16, 1.23, 21.94], [-4.35, -1.3, 22.07], [-5.8, -0.12, 23.82], [-8.7, 2.98, 23.93], [-4.35, -1.46, 24.01], [-11.61, 1.42, 24.7], [-10.16, 1.38, 25.67], [-4.35, -1.37, 25.9], [-2.9, -1.39, 26.92], [-10.16, 1.41, 27.48], [-8.71, 2.63, 27.73], [-8.72, 0.18, 27.71], [-7.26, 1.14, 6.74], [-7.26, 4.31, 6.76], [-2.9, -0.08, 6.99], [-7.26, 2.72, 7.57], [-8.71, 2.7, 8.59], [-2.9, -0.05, 8.81], [-1.45, -0.09, 9.78], [-8.71, 2.8, 10.47], [-7.26, 3.97, 10.56], [-7.26, 1.45, 10.67], [-8.71, 2.64, 12.42], [-5.81, 0.11, 12.55], [-7.26, 1.28, 12.59], [-2.9, -1.45, 13.36], [-7.26, 4.11, 14.34], [-7.26, 1.41, 14.45], [-8.71, 1.36, 15.43], [-7.26, 4.23, 16.2], [-2.9, -0.2, 16.24], [-5.81, 2.88, 16.37], [-7.26, 4.06, 18.12], [-7.26, 1.53, 18.25], [-8.71, 2.71, 18.29], [-1.45, -0.02, 19.06], [-2.9, -0.07, 20.04], [-8.71, 2.83, 20.15], [-7.26, 2.78, 21.13], [-8.71, 0.05, 21.9], [-7.26, 1.23, 21.94], [-7.26, 4.31, 22.07], [-2.9, -0.12, 23.83], [-5.8, 2.97, 23.94], [-7.25, 4.14, 24.02], [-8.7, 1.42, 24.71], [-7.26, 1.38, 25.69], [-7.26, 4.24, 25.9], [-5.8, 4.22, 26.92], [-7.26, 1.4, 27.51], [-5.81, 2.63, 27.74], [-5.81, 0.18, 27.75], [-4.35, 1.14, 6.74], [-13.06, -1.3, 6.76], [-5.81, 5.53, 6.99], [-4.35, 2.72, 7.57], [-5.81, 2.7, 8.59], [-5.8, 5.56, 8.81], [-13.06, -0.09, 9.78], [-5.8, 2.8, 10.47], [-4.35, 3.97, 10.56], [-4.35, 1.45, 10.67], [-5.81, 2.64, 12.42], [-2.9, 0.11, 12.55], [-4.35, 1.28, 12.59], [-5.81, 4.16, 13.36], [-4.35, 4.11, 14.34], [-4.35, 1.41, 14.45], [-5.81, 1.36, 15.43], [-13.06, -1.37, 16.2], [-5.81, 5.41, 16.24], [-11.61, -2.73, 16.37], [-4.35, 4.06, 18.12], [-4.35, 1.53, 18.25], [-5.81, 2.71, 18.29], [-13.06, -0.02, 19.06], [-5.81, 5.54, 20.04], [-5.81, 2.83, 20.15], [-4.35, 2.78, 21.13], [-5.81, 0.05, 21.9], [-4.35, 1.23, 21.94], [-13.06, -1.3, 22.07], [-5.81, 5.48, 23.82], [-11.61, -2.64, 23.94], [-4.36, 4.14, 24.02], [-5.8, 1.42, 24.73], [-4.35, 1.38, 25.71], [-13.07, -1.38, 25.9], [-11.61, -1.39, 26.9], [-4.35, 1.4, 27.54], [-2.89, 2.64, 27.73], [-2.89, 0.18, 27.76], [-1.45, 1.14, 6.74], [-10.16, -1.3, 6.76], [-11.61, -0.08, 6.99], [-10.16, -2.89, 7.57], [-2.9, 2.7, 8.59], [-11.61, -0.05, 8.81], [-10.16, -0.09, 9.78], [-2.9, 2.8, 10.47], [-10.16, -1.64, 10.56], [-10.16, -4.16, 10.67], [-2.9, 2.64, 12.42], [-8.71, -5.5, 12.55], [-1.45, 1.28, 12.59], [-11.61, -1.45, 13.36], [-10.16, -1.5, 14.34], [-10.16, -4.2, 14.45], [-2.9, 1.36, 15.43], [-10.16, -1.37, 16.2], [-11.61, -0.2, 16.24], [-8.71, -2.73, 16.37], [-10.16, -1.55, 18.12], [-10.16, -4.08, 18.25], [-2.9, 2.71, 18.29], [-10.16, -0.02, 19.06], [-11.61, -0.07, 20.04], [-11.61, -2.78, 20.15], [-10.16, -2.83, 21.13], [-2.9, 0.05, 21.9], [-1.45, 1.23, 21.94], [-10.16, -1.3, 22.07], [-11.61, -0.13, 23.82], [-8.71, -2.64, 23.93], [-10.16, -1.47, 24.01], [-2.91, 1.41, 24.73], [-1.45, 1.38, 25.69], [-10.17, -1.37, 25.88], [-8.71, -1.39, 26.88], [-10.15, -4.2, 27.51], [-8.7, -2.97, 27.69], [-8.7, -5.42, 27.75], [-7.26, -4.47, 6.74], [-7.26, -1.3, 6.76], [-8.71, -0.08, 6.99], [-7.26, -2.89, 7.57], [-8.71, -2.91, 8.59], [-8.71, -0.05, 8.81], [-7.26, -0.09, 9.78], [-8.71, -2.81, 10.47], [-7.26, -1.64, 10.56], [-7.26, -4.16, 10.67], [-8.71, -2.97, 12.42], [-11.61, 0.11, 12.55], [-7.26, -4.33, 12.59], [-8.71, -1.45, 13.36], [-7.26, -1.5, 14.34], [-7.26, -4.2, 14.45], [-8.71, -4.25, 15.43], [-7.26, -1.37, 16.2], [-8.71, -0.2, 16.24], [-5.81, -2.73, 16.37], [-7.26, -1.55, 18.12], [-7.26, -4.08, 18.25], [-8.71, -2.9, 18.29], [-7.26, -0.02, 19.06], [-8.71, -0.07, 20.04], [-8.71, -2.78, 20.15], [-7.26, -2.83, 21.13], [-8.71, -5.56, 21.9], [-7.26, -4.38, 21.94], [-7.26, -1.3, 22.07], [-8.71, -0.12, 23.82], [-5.8, -2.63, 23.93], [-7.26, -1.47, 24.01], [-8.71, -4.19, 24.71], [-7.26, -4.24, 25.66], [-7.25, -1.37, 25.88], [-5.81, -1.39, 26.9], [-7.26, -4.21, 27.48], [-5.81, -2.98, 27.69], [-11.6, 0.19, 27.73], [-1.96, 0.68, 41.25], [-11.34, -2.76, 39.5], [-4.27, 1.3, 37.75], [-2.06, 0.66, 34.47], [-11.44, -2.76, 32.74], [-4.37, 1.29, 30.97], [-5.83, -0.26, 41.25], [-6.5, 1.91, 39.5], [-8.14, 0.36, 37.75], [-5.92, -0.27, 34.46], [-6.6, 1.91, 32.72], [-8.24, 0.34, 30.98], [-9.7, -1.19, 41.25], [-10.37, 0.98, 39.5], [-12.01, -0.57, 37.75], [-9.79, -1.2, 34.47], [-10.47, 0.97, 32.71], [-12.13, -0.6, 30.98], [-4.86, 3.48, 41.25], [-14.24, 0.04, 39.5], [-7.18, 4.1, 37.75], [-4.96, 3.46, 34.48], [-14.34, 0.02, 32.73], [-7.28, 4.09, 30.96], [-8.73, 2.55, 41.25], [-3.6, -0.89, 39.5], [-5.24, -2.44, 37.75], [-8.83, 2.53, 34.46], [-3.69, -0.9, 32.71], [-5.34, -2.46, 30.97], [-6.79, -4.0, 41.25], [-7.47, -1.83, 39.5], [-9.11, -3.38, 37.75], [-6.89, -4.01, 34.47], [-7.56, -1.84, 32.72], [-9.23, -3.4, 30.99]], "largest_force_eV_per_A": 0.063}, "notes_on_the_results": {"warnings": ["HfTe₂ has few states at its Fermi level, which its faces, strain or doping can therefore move, and it's calculated without spin–orbit coupling."]}, "run_times": ["structure search with the learned potential PET-MAD and D3 (236 atoms): 769 s on 16 vCPUs (AMD EPYC).", "r²SCAN+rVV10 potentials and edges of a bulk crystal in our DFT code (10 atoms): 5 s on 16 vCPUs (Intel Xeon).", "HSE06 band edges of a bulk crystal in our DFT code (10 atoms): 27 s on 16 vCPUs (Intel Xeon).", "r²SCAN+rVV10 relaxation of a slab in our DFT code, 3 runs (36 to 236 atoms): 39 to 338 s each on 16 vCPUs (Intel Xeon).", "r²SCAN+rVV10 single point of a slab in our DFT code, 2 runs (200 to 236 atoms): 174 to 438 s each on 60 vCPUs (AMD EPYC).", "r²SCAN+rVV10 single point of a slab in our DFT code (36 atoms): 197 s on 16 vCPUs (Intel Xeon)."]}